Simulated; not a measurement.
{"film": "amorphous In–Ga–Zn oxide (In:Ga:Zn = 3:1:2)", "defect": "one added O", "series": "Added O atoms in amorphous In–Ga–Zn oxide (In:Ga:Zn = 3:1:2), from site to site", "method": "Plane-wave PAW DFT in our DFT code, at the one k-point (¼, ¼, ¼) and at the film's own fixed lattice. r²SCAN found the structures, with the middle of a smooth cutoff at 330 eV in the searches and then at 540 eV. HSE06, DD-PBE0 and HISS are single points at those structures, at 510 eV. DD-PBE0 has 1/ε∞ = 0.26 of exact exchange, by the film's calculated ε∞, and HISS is a double range-separated hybrid. An even number of electrons was relaxed without spin, and then tested for a lower magnetic state in r²SCAN, but in the hybrids only at a peroxide's saddles with a narrow gap. \"HSE06, relaxed\" is no single point, but has each structure converged again in HSE06. At each charge DFT relaxed starting structures about the site. Where a first round of those gave a form of the wanted sort, with an even number of electrons, a learned potential proposed more. The lowest form of that sort was taken, which needn't be the lowest in the cell. Where hops were searched, it then settled, step by step, into any lower minimum that it reaches with its charge kept, either over less than 0.2 eV or, if that minimum is no hop away, by a way no higher than its lowest hop. The film wasn't annealed about it. At −2 the added O is an oxide ion like the rest, and is taken to be the one that is left over when all O are matched to the perfect film's sites by the least movement. At 0 two O are bonded, as a peroxide. The first starts lay within about 3.5 Å of the chosen O, and were followed wherever they relaxed to. The charge −1, which has one hole within 4.2 Å of the added O, was searched from their forms. A single hole counts as trapped if two atoms have at least 0.45 of its spin in r²SCAN, by Hirshfeld's moments. r²SCAN tends to spread a hole, and to distort the film too little about it. It may find none where a hybrid would, and the hybrids' single points may bind one too weakly. That, or a missed form, would make the correlation energy U too low. So a hole was also relaxed in HSE06 directly, with the metals pushed back from one O near the defect, and the spin set there. It began from r²SCAN's lowest minimum, or from the form with no hole, and r²SCAN's starts may include its result. In \"HSE06, relaxed\", levels and comparisons between sites take the lower of the two forms, unless that hole went over 4.2 Å away. Where it's over 0.1 eV the lower, those comparisons leave out the other methods' values that involve this charge, as a film's means always do. They leave out those values in every method where HSE06's hole didn't stay at the defect, and r²SCAN's lies over 0.2 eV above one that spread or went elsewhere. A hop moves the defect by over 1.5 Å, or changes which anions are bonded to each other. It keeps its charge all the way, and in r²SCAN has a barrier back of at least 0.15 eV. Ways on which the charge leaves for a band weren't aimed at, and don't count. An oxide ion often moves by pushing on the next, so any O within 3 Å of it may make that move. But where the spare's own place moves no more than 1.5 Å, it's called a rearrangement, and isn't ranked among the ion's hops. A peroxide's paths were searched without spin, so a lower one on which its two holes part would be missed. A hop's barrier is r²SCAN's highest saddle over the start, with no zero-point energy or correction for images. Where it has several, those within 0.1 eV of that one were tested too, and some lower ones, as where its prefactor is large. So was every saddle at which a peroxide's bond is over 1.6 Å long, or shared with a third O, as the hybrids raise those. Its rate adds the waiting time over any of them that lengthens the wait by a quarter or more in some method. An untested one may still be the slowest. A rate is along that one way, and counts no time in any minimum but the start. A hop's end may fall further. A single hop may be undone, so these aren't the activation energies of diffusion. Climbing-image nudged elastic bands (NEBs) ran towards the likeliest neighbouring minima. A saddle was sought at each hump, and any that converged was relaxed down both sides, until saddles, or NEBs with no hump, joined the two ends, or a few rounds had run. The lowest hops found are given, with each sort of end in turn. Rates are from harmonic transition-state theory with quantum modes and no thermal expansion, times Skodje and Truhlar's tunnelling factor for a parabolic barrier. A prefactor is one saddle's rate divided by exp(−barrier/kT), so it includes the zero-point energy, which the barrier leaves out. Every method's rate has r²SCAN's prefactor, in which any other mode within 15 cm⁻¹ of zero counts as 15. The modes are the whole cell's, at the lower cutoff. Structures and charges are r²SCAN's. A way that was still unjoined after a few rounds of NEBs was dropped, unless those put it under every joined hop, in which case more were run. In, Ga and Zn count as bonded to O, F or N within 2.65, 2.35 and 2.5 Å, and to Cl within 0.35 more. Two anions are bonded within 2.1 Å, or 2.3 with Cl. A metal's count of O leaves out an added O₂. Its bond to O is broken or made if it passes that length by 0.15 Å on both sides.", "film's_making": "The film is modelled by 7 cubic, periodic and stoichiometric cells of 168 atoms, with no surface and no hydrogen of their own. A learned potential cooled each from a melt, at 10 K/ps from 1,900 to 700 K, at no pressure. 1 more of this film's cells was dropped for beginning to crystallise. r²SCAN relaxed the cells to zero pressure, though a cube keeps a shear stress of about 1 GPa, and aged them: it put a vacancy (neutral, and +2) or a proton at each O, or a hydride beside each metal atom, relaxed, undid that and relaxed again, and kept any form that was over 0.04 eV lower with no O–O or metal–metal bond. A wider search can still find lower ones. A sputtered or ALD film isn't made so, and its structure may differ.", "known_errors": "At 14 sites of seven such defects in two compositions, r²SCAN's search was repeated with about twice the starts and paths. Two, of F and Cl in an O's place, found lower starts and hadn't ended. Of the others' 14 lowest barriers, eight stayed within 0.05 eV, and six fell, by 3 to 23%, so a lower hop is often missed. Converged again in cells four times as large, in r²SCAN at the lower cutoff, 13 barriers moved by 0.06 eV (root mean square; 4% of their mean), and one of them by about 20%. Another, which moves 26 atoms, didn't converge there. At the same structures, 94 r²SCAN barriers, none of them O₂'s, differed in VASP by 0.05 eV (root mean square; 4% of their mean), and the oxide ion's by 9%. Against the RPA at the same structures, 131 barriers of F, Cl, N₂ and the oxide ion differed by 8% in r²SCAN, 4% in HSE06, 5% in DD-PBE0 and 14% in HISS (root mean squares, over their mean of 1.3 eV). But 31 of a peroxide were on average 5% under the RPA's in r²SCAN, and 28% over it in HSE06, 33% in DD-PBE0 and 55% in HISS. These defects' prefactors weren't tested, and nor was the harmonic approximation.", "lab_check": "We know of no measured barrier or rate that is surely this defect's, so these values are unchecked.", "cell": {"atoms": "In36 Ga12 Zn24 O96", "side_Å": 12.97, "film's_density_g/cm³": 6.19}, "site": "cell 1, site 120, an O that was chosen at random, apart from its cell's others", "charges": [{"charge": "−2", "start": {"it_is": "an oxide ion", "its_anions": [{"atom": "O", "its_metals_(and_how_many_O_each_has)": "Zn at 2.01 Å (5 O), In at 2.08 Å (5 O), In at 2.19 Å (6 O), In at 2.23 Å (7 O)", "Bader_charge_e": -1.29}]}, "other_charges'_lowest_forms,_with_electrons_at_the_conduction_edge": {"0": {"away_Å": 6.6, "over_this_start,_with_that_move_but_no_barrier_eV": {"r²SCAN": 1.03, "HSE06": 1.24, "DD-PBE0": 1.92, "HISS": 1.95, "HSE06, relaxed": 1.31}}, "−1": {"away_Å": 0.1, "over_this_start,_with_that_move_but_no_barrier_eV": {"r²SCAN": 0.36, "HSE06": 0.87, "DD-PBE0": 1.23, "HISS": 1.35, "HSE06, relaxed": 0.75}}}, "search": "47 relaxations at neighbouring places, 44 NEBs and 44 saddles, some of which may be the same", "hops": [{"hop": "the spare oxide ion moves on", "the_spare's_place_moves,_whichever_O_takes_it,_by_Å": 4.03, "saddles_on_the_way": 1, "film's_change": {"furthest_move": "O by 1.57 Å", "move_over_0.5_Å": "5 O", "bonds_broken": "4 In–O and 1 Zn–O", "bonds_made": "1 In–O, 1 Ga–O and 3 Zn–O"}, "saddle": {"its_unstable_mode_moves_most": "O", "moving_O's_metals": "Zn at 1.95 Å (4 O), Zn at 1.97 Å (4 O), In at 2.16 Å (6 O), In at 2.58 Å (6 O)", "atoms_within_3.5_Å_of_the_moving_O_xyz": "O 0.00 0.00 0.00; Zn -0.39 -1.47 1.22; Zn -0.74 1.83 0.09; In 1.89 -0.11 -1.02; In -1.10 0.10 -2.34; In 1.39 0.83 2.22; O 2.08 1.75 0.51; O -1.94 1.62 1.58; O 2.41 -1.75 0.22; O -1.98 -1.65 -1.53; O 0.95 0.61 -2.78; O -1.02 2.24 -1.78; O 1.04 -1.18 2.64; O -0.38 -3.28 0.44; O -2.18 -1.79 1.94", "imaginary_wavenumber_cm⁻¹": 87}, "end": {"it_is": "an oxide ion", "its_anions": [{"atom": "O", "its_metals_(and_how_many_O_each_has)": "Zn at 1.92 Å (4 O), Ga at 1.95 Å (5 O), Zn at 2.01 Å (5 O), Zn at 2.04 Å (5 O)", "Bader_charge_e": -1.3}]}, "end_over_the_start_eV": {"r²SCAN": 0.28, "HSE06": 0.17, "DD-PBE0": 0.17, "HISS": 0.09, "HSE06, relaxed": 0.17}, "barrier_eV": {"r²SCAN": 0.5, "HSE06": 0.49, "DD-PBE0": 0.49, "HISS": 0.53, "HSE06, relaxed": 0.49}, "barrier's_range_across_methods": {"eV": 0.05, "percent_of_their_mean": 10}, "zero-point_change_eV": -0.01, "rates": {"100 °C": {"prefactor_THz": 15.0, "log10_of_the_rate_per_second": {"HSE06": 6.6, "DD-PBE0": 6.5, "HISS": 5.9, "HSE06, relaxed": 6.5}, "range_in_decades": 0.7}, "250 °C": {"prefactor_THz": 15.0, "log10_of_the_rate_per_second": {"HSE06": 8.5, "DD-PBE0": 8.4, "HISS": 8.0, "HSE06, relaxed": 8.4}, "range_in_decades": 0.5}, "400 °C": {"prefactor_THz": 15.0, "log10_of_the_rate_per_second": {"HSE06": 9.5, "DD-PBE0": 9.5, "HISS": 9.2, "HSE06, relaxed": 9.5}, "range_in_decades": 0.4}}}, {"hop": "the spare oxide ion moves on", "the_spare's_place_moves,_whichever_O_takes_it,_by_Å": 6.36, "saddles_on_the_way": 1, "film's_change": {"furthest_move": "O by 2.98 Å", "move_over_0.5_Å": "5 O, 2 Zn and 1 In", "bonds_broken": "5 In–O, 1 Ga–O and 4 Zn–O", "bonds_made": "4 In–O, 1 Ga–O and 6 Zn–O"}, "saddle": {"its_unstable_mode_moves_most": "O", "moving_O's_metals": "Zn at 1.90 Å (4 O), Zn at 2.11 Å (4 O), Zn at 2.14 Å (4 O), Zn at 2.18 Å (5 O), In at 2.62 Å (5 O)", "atoms_within_3.5_Å_of_the_moving_O_xyz": "O 0.00 0.00 0.00; Zn -0.96 -0.18 -1.62; Zn 0.45 -1.95 0.67; Zn 0.42 1.99 -0.68; Zn 1.73 0.48 1.25; O 0.20 0.87 2.45; In -2.21 -0.37 1.36; O 2.32 -1.31 0.44; O -2.70 0.04 -0.64; O 2.36 1.57 -0.32; In 2.47 -0.35 -1.46; O -0.24 1.56 -2.43; O -0.63 -2.83 -0.73; O -1.13 -2.10 1.92; O 0.06 3.39 0.57", "imaginary_wavenumber_cm⁻¹": 91}, "end": {"it_is": "an oxide ion", "its_anions": [{"atom": "O", "its_metals_(and_how_many_O_each_has)": "Zn at 1.96 Å (5 O), Zn at 2.10 Å (4 O), Zn at 2.12 Å (5 O), In at 2.15 Å (5 O)", "Bader_charge_e": -1.27}]}, "end_over_the_start_eV": {"r²SCAN": 0.96, "HSE06": 0.96, "DD-PBE0": 0.96, "HISS": 0.96, "HSE06, relaxed": 0.95}, "barrier_eV": {"r²SCAN": 1.34, "HSE06": 1.25, "DD-PBE0": 1.25, "HISS": 1.21, "HSE06, relaxed": 1.25}, "barrier's_range_across_methods": {"eV": 0.13, "percent_of_their_mean": 10}, "zero-point_change_eV": 0.04, "rates": {"100 °C": {"prefactor_THz": 3.5, "log10_of_the_rate_per_second": {"HSE06": -4.4, "DD-PBE0": -4.4, "HISS": -3.8, "HSE06, relaxed": -4.3}, "range_in_decades": 0.6}, "250 °C": {"prefactor_THz": 4.5, "log10_of_the_rate_per_second": {"HSE06": 0.6, "DD-PBE0": 0.6, "HISS": 1.0, "HSE06, relaxed": 0.6}, "range_in_decades": 0.4}, "400 °C": {"prefactor_THz": 5.0, "log10_of_the_rate_per_second": {"HSE06": 3.3, "DD-PBE0": 3.3, "HISS": 3.6, "HSE06, relaxed": 3.4}, "range_in_decades": 0.3}}}], "barriers_of_the_other_hops_that_were_found,_in_r²SCAN_at_the_lower_cutoff_eV": [1.57, 1.64, 1.82], "notes": ["While its hops were searched, it settled 0.14 eV under the first search's lowest form, in r²SCAN, and they start from there.", "In r²SCAN, another charge's lowest form lies under the top of every hop that was found, so it may sooner change its charge. Doing so in place may take more.", "At the start, in r²SCAN, the highest filled level lies over the conduction edge or within 0.3 eV of it, so in a larger cell the band may take its electrons."]}, {"charge": "0", "start": {"it_is": "a peroxide ion", "bonds": ["O–O at 1.517 Å"], "its_anions": [{"atom": "O", "its_metals_(and_how_many_O_each_has)": "Zn at 2.03 Å (4 O), In at 2.26 Å (5 O), In at 2.46 Å (7 O)", "Bader_charge_e": -0.75}, {"atom": "O", "its_metals_(and_how_many_O_each_has)": "Zn at 2.05 Å (4 O), In at 2.11 Å (7 O)", "Bader_charge_e": -0.69}]}, "other_charges'_lowest_forms,_with_electrons_at_the_conduction_edge": {"−1": {"away_Å": 6.6, "over_this_start,_with_that_move_but_no_barrier_eV": {"r²SCAN": -0.67, "HSE06": -0.38, "DD-PBE0": -0.7, "HISS": -0.6, "HSE06, relaxed": -0.56}}, "−2": {"away_Å": 6.6, "over_this_start,_with_that_move_but_no_barrier_eV": {"r²SCAN": -1.03, "HSE06": -1.24, "DD-PBE0": -1.92, "HISS": -1.95, "HSE06, relaxed": -1.31}}}, "search": "36 relaxations at neighbouring places, 12 NEBs and 22 saddles, some of which may be the same", "hops": [{"hop": "the O–O bond passes to another pair of O", "saddles_on_the_way": 2, "film's_change": {"furthest_move": "O by 1.96 Å", "move_over_0.5_Å": "2 O", "bonds_broken": "1 In–O and 1 Zn–O", "bonds_made": "1 In–O and 2 Zn–O"}, "saddle": {"its_unstable_mode_moves_most": "O", "bonds": ["O–O at 1.950 Å", "O–O at 1.912 Å"], "its_anions": [{"atom": "O", "its_metals_(and_how_many_O_each_has)": "Zn at 1.98 Å (4 O), Zn at 2.00 Å (4 O), In at 2.15 Å (5 O)", "Bader_charge_e": -1.04}, {"atom": "O", "its_metals_(and_how_many_O_each_has)": "In at 2.26 Å (5 O), In at 2.30 Å (5 O)", "Bader_charge_e": -0.67}, {"atom": "O", "its_metals_(and_how_many_O_each_has)": "Zn at 2.02 Å (4 O), Zn at 2.04 Å (4 O), In at 2.08 Å (6 O)", "Bader_charge_e": -1.04}], "moving_O's_metals": "In at 2.26 Å (5 O), In at 2.30 Å (5 O)", "atoms_within_3.5_Å_of_the_moving_O_xyz": "O 0.00 0.00 0.00; O 1.42 -0.25 1.26; O -1.44 -0.23 -1.30; In -1.90 -1.05 0.63; In -0.51 1.98 1.05; Zn -0.06 -1.31 -2.27; Zn 1.37 -2.19 0.64; O -2.17 0.78 1.52; Zn 1.23 1.69 -1.83; O -0.50 -2.65 1.06; O 0.72 2.85 -0.39; O 1.30 -0.01 -2.67; Zn 3.00 0.13 0.05; Zn -2.64 1.32 -1.54; O 2.94 -1.74 -0.62", "imaginary_wavenumber_cm⁻¹": 293}, "end": {"it_is": "a peroxide ion", "bonds": ["O–O at 1.543 Å"], "its_anions": [{"atom": "O", "its_metals_(and_how_many_O_each_has)": "Zn at 2.02 Å (4 O), Zn at 2.12 Å (5 O), In at 2.29 Å (5 O)", "Bader_charge_e": -0.78}, {"atom": "O", "its_metals_(and_how_many_O_each_has)": "In at 2.23 Å (5 O), Zn at 2.35 Å (5 O), In at 2.41 Å (6 O)", "Bader_charge_e": -0.71}]}, "end_over_the_start_eV": {"r²SCAN": 0.33, "HSE06": 0.4, "DD-PBE0": 0.4, "HISS": 0.5, "HSE06, relaxed": 0.39}, "barrier_eV": {"r²SCAN": 0.75, "HSE06": 1.13, "DD-PBE0": 1.16, "HISS": 1.46, "HSE06, relaxed": 1.13}, "barrier's_range_across_methods": {"eV": 0.71, "percent_of_their_mean": 63}, "zero-point_change_eV": -0.04, "rates": {"100 °C": {"prefactor_THz": 11.0, "log10_of_the_rate_per_second": {"r²SCAN": 2.9, "HSE06": -2.2, "DD-PBE0": -2.7, "HISS": -6.7, "HSE06, relaxed": -2.2}, "range_in_decades": 9.6}, "250 °C": {"prefactor_THz": 8.7, "log10_of_the_rate_per_second": {"r²SCAN": 5.7, "HSE06": 2.1, "DD-PBE0": 1.7, "HISS": -1.1, "HSE06, relaxed": 2.1}, "range_in_decades": 6.9}, "400 °C": {"prefactor_THz": 8.0, "log10_of_the_rate_per_second": {"r²SCAN": 7.3, "HSE06": 4.5, "DD-PBE0": 4.2, "HISS": 2.0, "HSE06, relaxed": 4.5}, "range_in_decades": 5.3}}}], "barriers_of_the_other_hops_that_were_found,_in_r²SCAN_at_the_lower_cutoff_eV": [1.05, 1.14, 1.26, 1.44, 1.49, 1.91, 2.49], "notes": ["In r²SCAN, HSE06, DD-PBE0, HISS and relaxed HSE06, another charge's lowest form lies under the top of every hop that was found, so it may sooner change its charge in a film that has free electrons. Doing so in place may take more."]}], "note_on_the_runs": "A run of rough relaxations has up to four, with the time of all and the steps of the longest.", "run_times": ["rough r²SCAN relaxations of a search, in our DFT code, 22 runs (169 atoms): 335 to 2,230 s each on 4 vCPUs (AMD EPYC, AMD EPYC 9755, Intel Xeon).", "rough r²SCAN bands, with their saddles and descents, in our DFT code, 56 runs (169 atoms): 260 to 6,173 s each on 4 vCPUs (AMD EPYC, AMD EPYC 9755, Intel Xeon).", "r²SCAN saddle search and single point, in our DFT code, 3 runs (169 atoms): 305 to 459 s each on 8 vCPUs (AMD EPYC, AMD EPYC 9755, Intel Xeon).", "single points in HSE06, DD-PBE0, HISS, with the search for lower states, in our DFT code, 6 runs (169 atoms): 39 to 69 s each on one H100.", "HSE06 saddle search and single point, in our DFT code, 3 runs (169 atoms): 31 to 44 s each on one H100.", "r²SCAN relaxation and single point, in our DFT code, 3 runs (169 atoms): 264 to 518 s each on 8 vCPUs (AMD EPYC, Intel Xeon).", "HSE06 relaxation and single point, in our DFT code, 3 runs (169 atoms): 23 to 42 s each on one H100.", "the whole cell's rough r²SCAN force constants, by finite differences, in our DFT code, 5 runs (169 atoms): 184 to 240 s each on one H100."]}